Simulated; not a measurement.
{"property": "segregation of a dopant, solute or vacancy to a planar fault", "host": "SiC", "host_structure": "4H", "fault": "triple Shockley stacking fault (5,3) on (0 0 0 1)", "guest": "V on a site of Si, at a charge of +1", "series": ["Guests on sites of Si at the triple Shockley stacking fault (5,3) on (0 0 0 1) in 4H-SiC"], "definition": "A segregation energy is that of the cell with the guest at a site, less that with it at the reference, 13.5 Å from the fault's middle. A negative one means that the fault binds the guest. The fault's numbers are Zhdanov's, counted towards the Si face. The cell has a uniform background of opposite charge, and no free carriers. The record is for this charge alone, which needn't be the stable one. The fault is polar: in r²SCAN an electron's potential energy steps by −0.251 eV across it, as the height rises towards the cation face. So a positive guest lies 0.251 eV higher anywhere above the fault, until free carriers screen the step. Its energies are shifted to count from the crystal on the other side, with the repeated cell's own field taken out. Every method takes r²SCAN's step, so they agree more than they otherwise would. The perfect crystal has two unlike sites, and the reference is the lower, which is cubic. Far from the fault the hexagonal one lies 0.015 eV higher in r²SCAN, and that much of such a site's energy isn't the fault's doing.", "method": "r²SCAN in VASP 6.6.1, with plane waves and PAW, in a fixed periodic cell of 288 sites, in which the faults lie 30 Å apart and the guest 10.7 Å from its images. The learned potential PET-MAD, which knows no charge, relaxed 24 starts, with the guest or its neighbours pushed off each site. r²SCAN relaxed every atom, from each ideal site, shaken and without symmetry. It took the PAW files C, Si and V_sv, and our own optimiser moved the atoms. Any Bader charges are critic2's, on VASP's grid, and any moments are within the PAW spheres. The plane waves had a cutoff of 500 eV, with Gaussian smearing of 0.01 eV, and energies are taken to zero width. The k-mesh was 2×2×1, shifted off Γ. Each final structure was run with and without spin, unless it had closed shells and a gap of over 0.4 eV, and the lower state kept. HSE06 and PBEsol repeated the main sites as single points on r²SCAN's structures, at 500 and 500 eV. The structures were scaled by 1.001 for PBEsol, which brings the pure host to that functional's own volume. HSE06 began from r²SCAN's spin, at the one k-point (¼, ¼, ¼) and with a coarser grid for the orbitals, and its energies add r²SCAN's change from those to its own mesh and grid. There is no spin–orbit coupling, and no vibration or temperature. Neighbours are listed out to 2.30 Å, or to 1.22 times the nearest one's distance if that is more. The clean fault's and the perfect crystal's values are from smaller cells, with their own meshes and cutoffs. VASP's warning BRMIX is harmless where it comes from starting a charged cell with neutral atoms' densities.", "known_errors": "No segregation energy has been checked against a measurement. Wider or longer cells moved ten guests' energies by 0.003 eV (3%) on average, and at most by 0.019. A search with about three times the starts, and harder shakes, changed one of 32 cases drawn at random by over 0.01 eV: an interstitial H, by 0.08. None of those guests had a lone pair. Any checks and tests that are quoted were made in another program, our DFT code, on like cells. On 33 cases in semiconductors, the two programs' segregation energies differed on average by 0.005 eV (2%) in r²SCAN and 0.004 (2%) in HSE06, and at most by 0.04 of 1.5 eV.", "segregation_energy_on_the_site_nearest_the_fault's_middle_eV": {"r2SCAN": 0.141, "HSE06": 0.135, "PBEsol": 0.114}, "agreement": "The methods agree on the sign. They span 0.027, or 21% of their mean size.", "lowest_site_near_the_fault": {"height_ang": -3.46, "segregation_energy_eV": {"r2SCAN": 0.082, "HSE06": 0.071, "PBEsol": 0.056}}, "sites": [{"height_ang": -0.95, "segregation_energy_eV": {"r2SCAN": 0.141, "HSE06": 0.135, "PBEsol": 0.114}, "r2SCAN": {"without_the_guest": {"stacking": "cubic", "neighbours_ang": "4 C at 1.884"}, "neighbours_ang": "4 C at 1.920", "move_off_the_site_ang": 0.0, "bader_charge_e": 1.7, "gap_on_a_mesh_that_misses_the_band_edges_eV": 1.12}}, {"height_ang": 1.57, "segregation_energy_eV": {"r2SCAN": 0.189, "HSE06": 0.174, "PBEsol": 0.167}, "r2SCAN": {"without_the_guest": {"stacking": "hexagonal", "neighbours_ang": "3 C at 1.885, 1 C at 1.893"}, "neighbours_ang": "1 C at 1.910, 3 C at 1.923", "move_off_the_site_ang": 0.01, "bader_charge_e": 1.7, "gap_on_a_mesh_that_misses_the_band_edges_eV": 1.09}}, {"height_ang": -3.46, "segregation_energy_eV": {"r2SCAN": 0.082, "HSE06": 0.071, "PBEsol": 0.056}, "r2SCAN": {"without_the_guest": {"stacking": "cubic", "neighbours_ang": "3 C at 1.883, 1 C at 1.888"}, "neighbours_ang": "4 C at 1.920", "move_off_the_site_ang": 0.0, "bader_charge_e": 1.7, "gap_on_a_mesh_that_misses_the_band_edges_eV": 1.18}}, {"height_ang": 4.09, "segregation_energy_eV": {"r2SCAN": 0.196}, "r2SCAN": {"without_the_guest": {"stacking": "cubic", "neighbours_ang": "4 C at 1.884"}, "neighbours_ang": "3 C at 1.922, 1 C at 1.931", "move_off_the_site_ang": 0.04, "bader_charge_e": 1.7, "gap_on_a_mesh_that_misses_the_band_edges_eV": 1.07}}, {"height_ang": -13.53, "role": "the reference", "stands_at_eV": 0.0, "r2SCAN": {"without_the_guest": {"stacking": "cubic", "neighbours_ang": "4 C at 1.884"}, "neighbours_ang": "3 C at 1.923, 1 C at 1.930", "move_off_the_site_ang": 0.04, "bader_charge_e": 1.7, "gap_on_a_mesh_that_misses_the_band_edges_eV": 1.2}}, {"height_ang": 14.15, "segregation_energy_eV": {"r2SCAN": 0.266}, "r2SCAN": {"without_the_guest": {"stacking": "hexagonal", "neighbours_ang": "3 C at 1.885, 1 C at 1.892"}, "neighbours_ang": "1 C at 1.910, 3 C at 1.923", "move_off_the_site_ang": 0.0, "bader_charge_e": 1.7, "gap_on_a_mesh_that_misses_the_band_edges_eV": 1.21}}], "clean_fault_r2SCAN": {"energy_mJ_per_m2": -3.8, "expansion_along_the_normal_ang": -0.014, "volume_for_each_site_ang3": 10.31}, "perfect_crystal_r2SCAN": {"space_group": "P6_3mc (186)", "unstrained_cell_to_which_the_indices_refer": {"a_ang": 3.076, "b_ang": 3.076, "c_ang": 10.071, "alpha": 90.0, "beta": 90.0, "gamma": 120.0}, "bulk_modulus_at_fixed_shape_and_sites_GPa": 228, "unstrained_gap_on_its_own_denser_mesh_eV": 2.61}, "structures_r2SCAN": {"about": "The atoms are those nearest the guest, in Å from it, with z along the fault's normal.", "cell_ang": [[9.228, -5.328, 0.0], [0.0, 10.655, 0.0], [-1.538, -0.888, 30.199]], "at_a_height_of_-0.95_ang": ["V 0.000 0.000 0.000", "C -1.567 -0.905 -0.641", "C 0.000 1.809 -0.641", "C 1.567 -0.904 -0.640", "C 0.001 0.001 1.922", "Si 1.562 2.674 0.010", "Si 3.097 0.016 0.010", "Si -1.535 -2.690 0.010", "Si 1.535 -2.689 0.011", "Si -3.097 0.016 0.010", "Si -1.562 2.674 0.011", "Si 0.000 1.774 -2.550", "Si 1.536 -0.888 -2.550", "Si -1.537 -0.888 -2.550", "Si -1.560 0.902 2.531", "Si 0.001 -1.802 2.531", "Si 1.562 0.902 2.531"], "at_the_reference": ["V 0.000 0.000 0.000", "C -1.581 0.913 -0.601", "C 0.000 -1.826 -0.602", "C 1.581 0.913 -0.601", "C 0.000 0.000 1.930", "Si 1.546 0.893 -2.508", "Si -1.547 0.893 -2.508", "Si 0.000 -1.786 -2.508", "Si 1.538 2.692 0.050", "Si 3.101 -0.014 0.050", "Si -1.562 -2.678 0.050", "Si 1.563 -2.678 0.050", "Si -3.101 -0.014 0.050", "Si -1.538 2.692 0.050", "C 0.000 0.000 -3.107", "Si -1.560 -0.900 2.561", "Si 0.000 1.801 2.562", "Si 1.560 -0.900 2.562"]}, "run_times": ["r²SCAN relaxation of the perfect crystal, in VASP (8 atoms): 614 s on 16 vCPUs (AMD EPYC).", "r²SCAN relaxation of a fault, with single points of it and of the perfect crystal, in VASP, 2 runs (24 to 48 atoms): 585 to 2,014 s each on 32 vCPUs (AMD EPYC, Intel Xeon).", "a search of a guest's sites and forms on the learned potential PET-MAD (288 atoms): 200 s on 16 vCPUs (AMD EPYC).", "r²SCAN runs of the wide cell without a guest, in VASP, 2 runs (288 atoms): 1,380 to 6,563 s each on 32 vCPUs (AMD EPYC).", "r²SCAN relaxation and single point of a guest at one site, in VASP, 6 runs (288 atoms): 3,838 to 5,603 s each on 32 vCPUs (AMD EPYC, Intel Xeon).", "HSE06 single points on r²SCAN's structures, in VASP, 4 runs (288 atoms): 3,482 to 5,279 s each on 32 vCPUs (AMD EPYC, Intel Xeon).", "PBEsol search for the perfect crystal's volume, in VASP (8 atoms): 41 s on 16 vCPUs (AMD EPYC).", "PBEsol single points on r²SCAN's structures, in VASP, 4 runs (288 atoms): 463 to 716 s each on 32 vCPUs (AMD EPYC, Intel Xeon)."]}